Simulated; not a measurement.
{"material": "amorphous Si₆₀La₂₁Y₁₉ oxide", "family": "silicate, aluminate and oxynitride glasses", "design": {"Al": 0, "Mg": 0, "Sr": 0, "La": 21, "Y": 19, "Sc": 0, "Ta": 0, "Ti": 0, "nitrogen": 0}, "nominal_atomic_percent": {"Si": 21.43, "La": 7.5, "Y": 6.79, "O": 64.29}, "method": "One small cell of this glass, which a learned potential quenched from the melt. r²SCAN in the DFT code relaxed the atoms without spin, in a cell whose volume the potential had set, and HSE06 was run on the result. A gap lies between a cell's highest filled and lowest empty levels at Γ, so tail and defect states count. The formation energy is from the elements' crystals and O₂ and N₂ molecules, with no correction. The quench is many orders of magnitude faster than any real melt's, and the glass has no hydrogen or pores, so a deposited film may be denser or lighter. This composition may crystallise or unmix when it is really melted.", "check_against_measurements": "None of these values has been checked against measurements.", "atoms_in_the_cell": {"La": 6, "O": 52, "Si": 17, "Y": 6}, "shows_crystalline_order": false, "formation_energy_ev_per_atom": -3.265, "r2scan_gap_ev": 4.288, "hse06_gap_ev": 5.379, "relaxation": {"converged": true, "steps": 8, "energy_change_ev": -0.138, "largest_force_left_ev_per_angstrom": 0.045}, "structure_from_the_learned_potential": {"cubic_cell_side_angstrom": 10.536, "positions_angstrom": {"La": [[2.299, 6.815, 0.233], [3.106, 2.984, 9.793], [4.997, 8.907, 8.709], [4.549, 9.465, 2.173], [2.822, 1.656, 6.144], [9.698, 2.866, 1.134]], "O": [[10.517, 3.621, 6.754], [6.658, 0.171, 7.676], [1.326, 2.922, 4.559], [9.067, 5.914, 6.231], [10.243, 9.444, 4.315], [0.122, 0.689, 1.713], [2.97, 5.756, 4.969], [3.407, 0.319, 8.471], [1.297, 6.509, 7.932], [0.647, 8.574, 6.551], [7.039, 8.366, 2.481], [8.641, 6.423, 1.647], [1.743, 2.665, 1.488], [7.226, 0.345, 5.02], [9.012, 8.742, 0.174], [10.486, 6.472, 10.363], [10.405, 6.799, 4.13], [10.052, 3.509, 9.566], [8.298, 1.518, 2.852], [2.989, 3.381, 7.489], [8.298, 1.273, 0.005], [7.819, 2.552, 7.781], [6.879, 3.14, 1.086], [0.16, 8.111, 1.957], [6.924, 2.948, 4.675], [6.24, 5.597, 2.174], [1.521, 9.013, 9.044], [1.053, 1.206, 9.117], [4.369, 3.779, 1.432], [6.732, 8.537, 6.376], [5.338, 6.479, 8.068], [6.46, 7.7, 10.015], [5.396, 2.217, 6.766], [5.904, 5.004, 10.171], [3.009, 5.147, 9.552], [7.787, 6.325, 4.097], [2.019, 8.16, 3.851], [2.583, 5.969, 2.467], [6.187, 0.416, 1.153], [9.004, 10.014, 6.694], [5.498, 4.764, 6.019], [3.877, 8.467, 0.231], [9.329, 1.972, 5.203], [3.239, 8.008, 7.304], [5.816, 1.91, 9.468], [2.736, 0.581, 2.921], [2.478, 0.292, 0.42], [0.731, 0.617, 6.33], [4.46, 7.622, 3.533], [7.789, 5.911, 8.495], [4.259, 2.891, 4.575], [9.675, 4.322, 4.176]], "Si": [[9.27, 5.826, 4.655], [6.747, 1.676, 0.311], [9.64, 7.427, 0.798], [10.411, 3.222, 5.188], [3.077, 6.861, 3.787], [5.808, 4.415, 1.141], [1.717, 1.0, 1.747], [0.449, 8.171, 3.564], [6.451, 1.796, 7.938], [2.083, 0.009, 9.371], [6.434, 6.272, 9.311], [7.401, 9.979, 6.371], [7.931, 1.707, 4.39], [7.31, 6.784, 2.546], [5.547, 3.268, 5.468], [10.45, 9.846, 5.917], [1.676, 8.056, 7.659]], "Y": [[6.91, 6.376, 6.409], [9.944, 5.328, 8.325], [3.417, 5.533, 7.196], [8.443, 10.135, 1.666], [9.866, 1.902, 7.997], [2.864, 3.839, 3.166]]}}, "structure_relaxed_by_dft": {"cubic_cell_side_angstrom": 10.536, "positions_angstrom": {"La": [[2.319, 6.794, 0.209], [3.161, 2.971, 9.791], [5.037, 8.899, 8.752], [4.501, 9.482, 2.164], [2.821, 1.606, 6.182], [9.727, 2.899, 1.164]], "O": [[10.512, 3.642, 6.764], [6.686, 0.177, 7.715], [1.321, 2.908, 4.574], [9.053, 5.953, 6.23], [10.305, 9.476, 4.331], [0.103, 0.71, 1.694], [2.967, 5.765, 4.945], [3.399, 0.327, 8.496], [1.296, 6.522, 7.981], [0.708, 8.576, 6.532], [7.07, 8.378, 2.467], [8.626, 6.413, 1.613], [1.734, 2.669, 1.477], [7.201, 0.373, 5.073], [8.98, 8.704, 0.096], [10.491, 6.447, 10.391], [10.416, 6.821, 4.138], [10.056, 3.556, 9.566], [8.257, 1.469, 2.864], [2.962, 3.354, 7.489], [8.331, 1.306, 10.509], [7.827, 2.579, 7.749], [6.905, 3.142, 1.095], [0.055, 8.184, 1.965], [6.904, 2.952, 4.667], [6.238, 5.606, 2.153], [1.523, 9.022, 9.06], [1.057, 1.227, 9.151], [4.387, 3.758, 1.443], [6.683, 8.558, 6.396], [5.336, 6.478, 8.06], [6.431, 7.631, 10.057], [5.394, 2.203, 6.778], [5.895, 4.964, 10.159], [3.079, 5.132, 9.507], [7.789, 6.319, 4.081], [2.043, 8.155, 3.734], [2.587, 5.915, 2.43], [6.194, 0.413, 1.083], [8.999, 9.958, 6.68], [5.477, 4.754, 6.026], [3.868, 8.475, 0.249], [9.313, 1.997, 5.195], [3.26, 7.999, 7.345], [5.847, 1.951, 9.461], [2.701, 0.605, 2.947], [2.473, 0.262, 0.45], [0.693, 0.639, 6.392], [4.474, 7.583, 3.488], [7.772, 5.892, 8.482], [4.241, 2.853, 4.604], [9.704, 4.349, 4.19]], "Si": [[9.272, 5.851, 4.653], [6.78, 1.693, 0.299], [9.617, 7.429, 0.775], [10.41, 3.227, 5.199], [3.082, 6.831, 3.733], [5.824, 4.406, 1.14], [1.7, 0.999, 1.754], [0.448, 8.194, 3.547], [6.479, 1.809, 7.933], [2.077, 0.016, 9.395], [6.417, 6.239, 9.304], [7.392, 9.976, 6.396], [7.918, 1.705, 4.394], [7.311, 6.791, 2.527], [5.534, 3.255, 5.479], [10.46, 9.852, 5.937], [1.695, 8.062, 7.694]], "Y": [[6.89, 6.384, 6.39], [9.929, 5.361, 8.331], [3.406, 5.525, 7.205], [8.452, 10.112, 1.598], [9.869, 1.928, 8.042], [2.878, 3.809, 3.171]]}}, "run_times": ["a learned potential's quench at 7 K/ps in LAMMPS, 4 melts to a run, 4 runs (398 to 403 atoms): 3,933 to 5,340 s each on 4 vCPUs (AMD EPYC).", "a learned potential's quench of 6 small cells in LAMMPS (81 atoms): 224 s on 4 vCPUs (AMD EPYC).", "r²SCAN relaxation, 6 runs (79 to 81 atoms): 30 to 83 s each on 16 vCPUs (AMD EPYC, Intel Xeon).", "r²SCAN single point, 6 runs (79 to 81 atoms): 8 to 23 s each on 16 vCPUs (Intel Xeon).", "HSE06 single point, 6 runs (79 to 81 atoms): 20 to 48 s each on 16 vCPUs (AMD EPYC, Intel Xeon)."]}